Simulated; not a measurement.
{"material": "Nb2AlC", "structure_type": "211 MAX phase", "space_group": "P6_3/mmc (194)", "method": "Plane-wave PAW DFT, on a perfect, fully ordered crystal. r²SCAN, PBEsol and RPBE each relaxed it at 0 K within its space group, and searched its primitive cell for a lower electronic or magnetic state. Each keeps its own lattice. The main method is r²SCAN, whose lattice and moments any further method takes, with no such search. Spin–orbit coupling is left out unless it's named. The values are thermal means at 295 K over the interpolated bands' Fermi surface, of both spins. ρλ is the resistivity times the mean free path if every state has the same path, and at equal specularity and reflection a lower one usually means that walls and grain boundaries cost less. Its mean is that of the mean conductivity. The ballistic conductance is per area of the named plane. Sheets are counted in the double-zone scheme where the space group sticks bands together. A separate HSE06 run did search for a lower state, and the doubts give its result. These values have no lab check of their own.", "conventional_cell_by_method": {"r²SCAN": {"a_A": 3.1052, "c_A": 13.949}, "PBEsol": {"a_A": 3.0921, "c_A": 13.845}, "RPBE": {"a_A": 3.1332, "c_A": 14.0177}}, "primitive_cell_in_r²SCAN": {"vectors_A": [[3.1052, 0.0, 0.0], [-1.5526, 2.6892, 0.0], [0.0, 0.0, 13.949]], "fractional_sites": [["Al", 0.3333, 0.6667, 0.75], ["Al", 0.6667, 0.3333, 0.25], ["Nb", 0.3333, 0.6667, 0.0894], ["Nb", 0.6667, 0.3333, 0.5894], ["Nb", 0.6667, 0.3333, 0.9106], ["Nb", 0.3333, 0.6667, 0.4106], ["C", 0.0, 0.0, 0.0], ["C", 0.0, 0.0, 0.5]]}, "by_method": {"r²SCAN": {"rho_lambda_1e-16_ohm_m2": {"along a": 9.93, "along c": 42.0, "mean": 13.3}, "ballistic_conductance_1e15_S_m2": {"(0001)": 0.258, "(10-10)": 0.663, "(11-20)": 0.673, "(10-11)": 0.656, "mean over all planes": 0.563}, "area_of_both_spins_per_A2": 22.9, "mean_speed_1e5_m_s": 6.12, "states_per_eV_and_atom": 0.394}, "PBEsol": {"rho_lambda_1e-16_ohm_m2": {"along a": 10.0, "along c": 36.9, "mean": 13.2}, "ballistic_conductance_1e15_S_m2": {"(0001)": 0.286, "(10-10)": 0.665, "(11-20)": 0.668, "(10-11)": 0.657, "mean over all planes": 0.567}, "area_of_both_spins_per_A2": 23.1, "mean_speed_1e5_m_s": 5.7, "states_per_eV_and_atom": 0.44}, "RPBE": {"rho_lambda_1e-16_ohm_m2": {"along a": 10.3, "along c": 37.3, "mean": 13.6}, "ballistic_conductance_1e15_S_m2": {"(0001)": 0.282, "(10-10)": 0.646, "(11-20)": 0.649, "(10-11)": 0.639, "mean over all planes": 0.552}, "area_of_both_spins_per_A2": 22.5, "mean_speed_1e5_m_s": 5.5, "states_per_eV_and_atom": 0.463}, "r²SCAN with spin–orbit coupling": {"rho_lambda_1e-16_ohm_m2": {"along a": 9.92, "along c": 43.4, "mean": 13.4}, "ballistic_conductance_1e15_S_m2": {"(0001)": 0.249, "(10-10)": 0.663, "(11-20)": 0.673, "(10-11)": 0.655, "mean over all planes": 0.561}, "area_of_both_spins_per_A2": 22.9, "mean_speed_1e5_m_s": 6.07, "states_per_eV_and_atom": 0.398}, "LAK": {"rho_lambda_1e-16_ohm_m2": {"along a": 10.0, "along c": 43.6, "mean": 13.5}, "ballistic_conductance_1e15_S_m2": {"(0001)": 0.251, "(10-10)": 0.656, "(11-20)": 0.668, "(10-11)": 0.649, "mean over all planes": 0.557}, "area_of_both_spins_per_A2": 22.7, "mean_speed_1e5_m_s": 6.32, "states_per_eV_and_atom": 0.375}, "TASK": {"rho_lambda_1e-16_ohm_m2": {"along a": 9.96, "along c": 43.4, "mean": 13.4}, "ballistic_conductance_1e15_S_m2": {"(0001)": 0.252, "(10-10)": 0.66, "(11-20)": 0.671, "(10-11)": 0.653, "mean over all planes": 0.56}, "area_of_both_spins_per_A2": 22.8, "mean_speed_1e5_m_s": 6.6, "states_per_eV_and_atom": 0.361}, "HSE06": {"rho_lambda_1e-16_ohm_m2": {"along a": 9.96, "along c": 43.0, "mean": 13.4}, "ballistic_conductance_1e15_S_m2": {"(0001)": 0.254, "(10-10)": 0.661, "(11-20)": 0.67, "(10-11)": 0.654, "mean over all planes": 0.56}, "area_of_both_spins_per_A2": 22.8, "mean_speed_1e5_m_s": 6.96, "states_per_eV_and_atom": 0.345}}, "mean_rho_lambda": {"range_across_methods_as_percent_of_their_mean": 2.7, "over_copper's_in_the_same_functional": {"r²SCAN": 2.03, "PBEsol": 2.03, "RPBE": 1.96, "r²SCAN with spin–orbit coupling": 2.03, "LAK": 2.04, "TASK": 2.04, "HSE06": 2.03}}, "sheets_in_r²SCAN_at_0_K_with_at_least_1_percent_of_the_area": [{"copies": 1, "form": "open", "percent_of_the_area": 87.0, "mean_speed_1e5_m_s": 6.57}, {"copies": 1, "form": "open", "percent_of_the_area": 13.0, "mean_speed_1e5_m_s": 2.85}], "percent_of_the_projected_states_within_0.1_eV_of_the_Fermi_level_in_r²SCAN": {"Al p": 6, "Al d": 1, "Nb s": 1, "Nb p": 1, "Nb d": 87, "C p": 4}, "notes_on_the_results": {"doubts": ["In HSE06 the program warned of a possible lower state, with a gap or unpaired spins, though true metals can get that warning too. A search of the primitive cell found none."]}, "run_times": ["r²SCAN relaxation of the crystal, with a search for lower electronic states, in the DFT code (8 atoms): 81 s on 32 vCPUs (AMD EPYC).", "PBEsol relaxation of the crystal, with a search for lower electronic states, in the DFT code (8 atoms): 24 s on 32 vCPUs (AMD EPYC).", "RPBE relaxation of the crystal, with a search for lower electronic states, in the DFT code (8 atoms): 25 s on 32 vCPUs (AMD EPYC).", "r²SCAN Fermi surface, in the DFT code (8 atoms): 19 s on 16 vCPUs (AMD EPYC).", "PBEsol Fermi surface, in the DFT code (8 atoms): 13 s on 16 vCPUs (AMD EPYC).", "RPBE Fermi surface, in the DFT code (8 atoms): 11 s on 16 vCPUs (AMD EPYC).", "r²SCAN with spin–orbit coupling Fermi surface, in the DFT code (8 atoms): 41 s on 16 vCPUs (AMD EPYC).", "LAK Fermi surface, in the DFT code (8 atoms): 19 s on 16 vCPUs (Intel Xeon).", "TASK Fermi surface, in the DFT code (8 atoms): 19 s on 16 vCPUs (Intel Xeon).", "HSE06 Fermi surface, in the DFT code (8 atoms): 39 s on 16 vCPUs (AMD EPYC).", "HSE06 Fermi surface after a search for lower electronic states, in the DFT code (8 atoms): 132 s on 16 vCPUs (AMD EPYC)."]}